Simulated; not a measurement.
{"material": "I4/mmm Ba₂PbO₄(001) on R-3m KPrS₂(10-14)", "family": "junctions of semiconductors and insulators", "design": {"substrate": "KPrS2", "film": "Ba2PbO4", "fit": 1}, "method": "One abrupt interface between two stoichiometric slabs in vacuum, at 0 K, with the film strained to the substrate. Indices are on the axes of each space group's standard setting. Each crystal was relaxed beforehand in r²SCAN+rVV10 in VASP. The learned potential PET-MAD ranked its faces and endings, and with D3 chose the arrangement, and but for magnetic metals and some other magnets set the film's thinning and inner displacements and each slab's far face, which DFT holds as they are. r²SCAN+rVV10 in our DFT code (PAW, 480 eV, dipole correction) relaxed up to 6 Å on each side of the interface, and the same atoms of each slab alone, for up to three pairs of endings. The values are those of the pair with the highest work of separation less the cost of its two cuts, which is the potential's less what the bare slabs gain in DFT. Band edges are those of the unstrained bulk crystals in HSE06, plus any spin–orbit shift from r²SCAN in VASP, lined up by the atoms' potentials in each slab's middle, and followed to the interface along any field there.", "check_against_measurements": {"summary": "The valence offsets were compared with published measurements on 103 pairs, whatever face was measured, and the conduction offsets on 40, many of them derived from measured gaps. They were 0.91 and 0.93 eV off (root mean square). Half of the valence offsets were within 0.38 eV, but 19 missed by over 1 eV, and the worst by 3.9 eV. Sorted afterwards, those with a face that is said to be made neutral by a partly filled plane, or with a warning of a field, did no better than predicting no change, and those with a gap of over 6 eV were about 1.2 eV off. The work and the dipole are unchecked. About a fifth of the library was added after this comparison: most of its magnets, ordered alloys and semimetals, every crystal of over 24 atoms, and those with Pr, Nd or a noble gas.", "properties": {"valence offset": {"bar": "missed, with a mean error in a change of 0.92 eV, against a bar of 0.35 and 1.76 for predicting no change", "least_change_taken_as_resolved": "0.95 eV"}, "conduction offset": {"bar": "missed, with a mean error in a change of 0.70 eV, against a bar of 0.35 and 1.42 for predicting no change", "least_change_taken_as_resolved": "0.95 eV"}}}, "known_limit": "Our DFT code often warns that a k-mesh, which is shifted off Γ, lacks the crystal's symmetry. For 107 bulk crystals with that warning, the HSE06 gaps were within 0.1 eV of VASP's. Its effect on the slabs is untested.", "warnings": ["The 4f electrons of Pr are held in the core, as for a trivalent atom, by pslibrary's PAW files with an added f projector that was set by agreement with VASP.", "In real KPrS₂, 4f levels can lie inside this gap, which may then be narrower, and neither code has them.", "Nothing tests how far the two crystals would react in time, or whether this interface could be grown. Other faces, endings or oxygen contents can give very different values."], "substrate": {"formula": "KPrS2", "space_group": "R-3m", "lattice_lengths_A": [4.207, 4.207, 21.896], "face": "(10-14)", "cells_in_the_ending": 1, "outer_planes_before_relaxing": "KPrS, S at 0.3 Å", "on_the_relaxed_bare_face": "each element's outermost atom lies at a depth of 0.0 Å for S, 0.0 Å for K and 0.3 Å for Pr", "hse06_gap_eV": 3.08, "r2scan_rvv10_gap_without_spin_orbit_coupling_eV": 2.54, "spin_orbit_coupling_included": true, "bare_ionisation_energy_eV": 5.4, "bare_electron_affinity_eV": 2.32}, "film": {"formula": "Ba2PbO4", "space_group": "I4/mmm", "lattice_lengths_A": [4.31, 4.31, 13.245], "face": "(001)", "cells_in_the_ending": 1, "outer_planes_before_relaxing": "BaO, PbO₂ at 2.2 Å", "on_the_relaxed_bare_face": "each element's outermost atom lies at a depth of 0.0 Å for O, 0.2 Å for Ba and 2.1 Å for Pb", "note": "The lattice lengths are the unstrained crystal's, and the bare levels the strained film's.", "hse06_gap_eV": 2.41, "r2scan_rvv10_gap_without_spin_orbit_coupling_eV": 1.74, "spin_orbit_coupling_included": true, "bare_ionisation_energy_eV": 4.87, "bare_electron_affinity_eV": 2.46}, "fit": "2 cells of Ba₂PbO₄(001) on 1 of KPrS₂(10-14), with [010] along [1-210], in 36.9 Å² and 66 atoms; the film is strained by +1.7% and −2.4% in the plane and +0.5% along its normal", "values": {"valence_offset_eV": -1.33, "conduction_offset_eV": -1.99, "work_of_separation_J_per_m2": 1.21, "shortest_distance_across_A": 2.39, "interface_dipole_eV": -1.85, "alignment": "staggered (type II), with the lower conduction edge in Ba₂PbO₄ and the higher valence edge in KPrS₂"}, "standard_errors": {}, "definitions": {"valence_offset_eV": "The film's valence edge less the substrate's.", "conduction_offset_eV": "The film's conduction edge less the substrate's.", "work_of_separation_J_per_m2": "The energy to part the interface into two relaxed slabs, with the film still strained.", "shortest_distance_across_A": "The shortest distance between an atom of the substrate and one of the film.", "interface_dipole_eV": "How far joining raises the film's levels against the substrate's, from where a common vacuum level puts them."}, "search": ["the learned potential PET-MAD, with D3's dispersion, relaxed 32 placings, and has a work of separation of 1.34 J/m² for this one", "KPrS₂ ends, before relaxing and in one cell of its face, in KPrS, S at 0.3 Å", "Ba₂PbO₄ ends, before relaxing and in one cell of its face, in BaO, PbO₂ at 2.2 Å", "the potential has no spin, and was given La in place of Pr"], "other_endings": [], "bonding": "shortest distance across 2.39 Å (O–Pr, the film's atom first); contacts within 1.17 times their covalent radii and 0.7 Å of both atoms' shortest: O–Pr 2.7 per nm² at 2.39 Å, O–K 2.7 per nm² at 2.78 Å, Ba–S 5.4 per nm² at 2.99–3.06 Å", "structure": {"cell_A": [[4.207, 0.0, 0.0], [0.0, 8.768, 0.0], [0.0, 0.0, 50.4]], "symbols": "S K Pr S S K Pr S S K Pr S S K Pr S S K Pr S S K Pr S O Ba Pb O O Ba O O Ba Pb O O Ba O O Ba Pb O O Ba O O Ba Pb O O Ba O O Ba Pb O O Ba O O Ba Pb O O Ba O", "substrate_atoms": 24, "positions_from_the_learned_potential_A": [[0.0, 1.02, 7.38], [2.11, 7.36, 7.44], [2.1, 2.86, 7.63], [4.21, 4.88, 7.67], [2.1, 3.03, 10.43], [4.21, 0.63, 10.55], [4.21, 5.05, 10.54], [2.1, 7.01, 10.7], [4.21, 5.13, 13.46], [2.1, 2.71, 13.62], [2.1, 7.09, 13.62], [0.0, 0.29, 13.77], [2.1, 7.15, 16.5], [4.21, 4.73, 16.65], [4.21, 0.35, 16.65], [2.1, 2.31, 16.8], [0.0, 0.43, 19.51], [2.11, 6.75, 19.69], [2.1, 2.44, 19.74], [0.0, 4.35, 19.85], [2.11, 2.49, 22.62], [0.0, 0.07, 22.78], [0.0, 4.54, 22.96], [2.11, 6.46, 22.73], [0.0, 4.5, 43.02], [2.11, 2.3, 42.81], [0.01, 0.12, 40.89], [2.11, 0.11, 40.89], [4.21, 2.31, 40.91], [2.11, 2.3, 38.96], [0.01, 0.12, 38.73], [2.11, 2.31, 36.42], [0.01, 0.11, 36.19], [2.11, 2.31, 34.25], [0.01, 2.31, 34.25], [2.11, 0.11, 34.25], [0.01, 4.5, 32.32], [2.11, 2.31, 32.09], [0.0, 4.51, 29.74], [2.11, 2.33, 29.57], [0.01, 4.5, 27.56], [2.11, 4.49, 27.42], [0.01, 2.33, 27.59], [2.11, 2.2, 25.71], [0.01, 0.13, 25.52], [0.0, 0.12, 43.02], [2.11, 6.69, 42.81], [0.01, 4.5, 40.89], [2.11, 4.49, 40.89], [4.21, 6.69, 40.91], [2.11, 6.69, 38.96], [0.01, 4.51, 38.73], [2.11, 6.69, 36.42], [0.01, 4.5, 36.19], [2.11, 6.69, 34.25], [0.01, 6.69, 34.25], [2.11, 4.5, 34.25], [0.01, 0.11, 32.32], [2.11, 6.69, 32.09], [0.01, 0.12, 29.79], [2.11, 6.66, 29.57], [0.0, 0.12, 27.65], [2.11, 0.11, 27.69], [0.01, 6.66, 27.58], [2.11, 6.8, 25.74], [0.01, 4.46, 25.23]], "relaxed_positions_A": [[0.0, 1.02, 7.38], [2.11, 7.36, 7.44], [2.1, 2.86, 7.63], [4.21, 4.88, 7.67], [2.1, 3.03, 10.43], [4.21, 0.63, 10.55], [4.21, 5.05, 10.54], [2.1, 7.01, 10.7], [4.21, 5.13, 13.46], [2.1, 2.71, 13.62], [2.1, 7.09, 13.62], [0.0, 0.29, 13.77], [2.1, 7.15, 16.5], [4.21, 4.73, 16.65], [4.21, 0.35, 16.65], [2.1, 2.31, 16.8], [0.0, 0.43, 19.53], [2.1, 6.75, 19.64], [2.1, 2.4, 19.68], [0.0, 4.33, 19.88], [2.11, 2.46, 22.61], [0.0, 0.04, 22.71], [0.0, 4.48, 22.85], [2.11, 6.39, 22.71], [-0.0, 4.48, 42.97], [2.11, 2.28, 42.76], [0.0, 0.09, 40.84], [2.11, 0.08, 40.84], [4.2, 2.28, 40.86], [2.1, 2.28, 38.91], [0.0, 0.1, 38.68], [2.11, 2.28, 36.37], [0.01, 0.09, 36.13], [2.11, 2.28, 34.2], [0.0, 2.28, 34.2], [2.11, 0.09, 34.2], [0.0, 4.47, 32.27], [2.11, 2.28, 32.03], [0.0, 4.48, 29.69], [2.11, 2.32, 29.49], [0.0, 4.46, 27.49], [2.11, 4.47, 27.47], [0.0, 2.3, 27.57], [2.11, 2.19, 25.65], [0.0, 0.1, 25.49], [-0.0, 0.09, 42.97], [2.11, 6.66, 42.76], [0.0, 4.47, 40.84], [2.11, 4.47, 40.84], [4.2, 6.67, 40.86], [2.1, 6.66, 38.91], [0.0, 4.48, 38.68], [2.11, 6.67, 36.37], [0.01, 4.47, 36.13], [2.11, 6.67, 34.2], [0.0, 6.67, 34.2], [2.11, 4.47, 34.2], [0.0, 0.09, 32.27], [2.11, 6.67, 32.03], [0.0, 0.08, 29.74], [2.11, 6.63, 29.49], [0.0, 0.09, 27.6], [2.11, 0.1, 27.65], [0.0, 6.63, 27.55], [2.11, 6.76, 25.68], [0.0, 4.41, 25.24]], "largest_force_eV_per_A": 0.033}, "run_times": ["structure search with the learned potential PET-MAD and D3 (66 atoms): 135 s on 16 vCPUs (AMD EPYC).", "r²SCAN+rVV10 potentials and edges of a bulk crystal in our DFT code, 2 runs (4 to 7 atoms): 5 to 9 s each on 16 vCPUs (AMD EPYC, Intel Xeon).", "HSE06 band edges of a bulk crystal in our DFT code (4 atoms): 12 s on 16 vCPUs (AMD EPYC).", "HSE06 band edges of a bulk crystal in our DFT code (7 atoms): 12 s on 16 vCPUs (Intel Xeon).", "r²SCAN+rVV10 relaxation of a slab in our DFT code, 3 runs (24 to 66 atoms): 28 to 236 s each on 16 vCPUs (Intel Xeon).", "r²SCAN+rVV10 single point of a slab in our DFT code, 3 runs (24 to 66 atoms): 23 to 118 s each on 16 vCPUs (Intel Xeon)."]}